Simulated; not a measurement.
{"material": "R-3c Fe₂O₃(01-12) on P6₃/mmc CuAlO₂(11-20)", "family": "junctions of semiconductors and insulators", "design": {"substrate": "CuAlO2 P6_3/mmc", "film": "Fe2O3", "fit": 1}, "method": "One abrupt interface between two stoichiometric slabs in vacuum, at 0 K, with the film strained to the substrate. Indices are on the axes of each space group's standard setting. Each crystal was relaxed beforehand in r²SCAN+rVV10 in VASP. The learned potential PET-MAD ranked its faces and endings, and with D3 chose the arrangement, and but for magnetic metals and some other magnets set the film's thinning and inner displacements and each slab's far face, which DFT holds as they are. r²SCAN+rVV10 in our DFT code (PAW, 480 eV, dipole correction) relaxed up to 6 Å on each side of the interface, and the same atoms of each slab alone, for up to three pairs of endings. The values are those of the pair with the highest work of separation less the cost of its two cuts, which is the potential's less what the bare slabs gain in DFT. Band edges are those of the unstrained bulk crystals in HSE06, plus any spin–orbit shift from r²SCAN in VASP, lined up by the atoms' potentials in each slab's middle, and followed to the interface along any field there.", "check_against_measurements": {"summary": "The valence offsets were compared with published measurements on 103 pairs, whatever face was measured, and the conduction offsets on 40, many of them derived from measured gaps. They were 0.91 and 0.93 eV off (root mean square). Half of the valence offsets were within 0.38 eV, but 19 missed by over 1 eV, and the worst by 3.9 eV. Sorted afterwards, those with a face that is said to be made neutral by a partly filled plane, or with a warning of a field, did no better than predicting no change, and those with a gap of over 6 eV were about 1.2 eV off. The work and the dipole are unchecked. About a fifth of the library was added after this comparison: most of its magnets, ordered alloys and semimetals, every crystal of over 24 atoms, and those with Pr, Nd or a noble gas.", "properties": {"valence offset": {"bar": "missed, with a mean error in a change of 0.92 eV, against a bar of 0.35 and 1.76 for predicting no change", "least_change_taken_as_resolved": "0.95 eV"}, "conduction offset": {"bar": "missed, with a mean error in a change of 0.70 eV, against a bar of 0.35 and 1.42 for predicting no change", "least_change_taken_as_resolved": "0.95 eV"}}}, "known_limit": "Our DFT code often warns that a k-mesh, which is shifted off Γ, lacks the crystal's symmetry. For 107 bulk crystals with that warning, the HSE06 gaps were within 0.1 eV of VASP's. Its effect on the slabs is untested.", "warnings": ["HSE06 can miss a magnet's gap by over 1 eV. It makes those of iron(III)'s and chromium(III)'s oxides too wide, and those of manganese(II)'s compounds too narrow.", "Nothing tests how far the two crystals would react in time, or whether this interface could be grown. Other faces, endings or oxygen contents can give very different values."], "substrate": {"formula": "CuAlO2", "space_group": "P6_3/mmc", "lattice_lengths_A": [2.834, 2.834, 11.297], "face": "(11-20)", "cells_in_the_ending": 1, "outer_planes_before_relaxing": "Cu₂Al₂O₄, Cu₂Al₂O₄ at 1.4 Å, Cu₂Al₂O₄ at 2.8 Å", "on_the_relaxed_bare_face": "each element's outermost atom lies at a depth of 0.0 Å for O, 0.1 Å for Cu and 0.3 Å for Al", "hse06_gap_eV": 3.5, "r2scan_rvv10_gap_without_spin_orbit_coupling_eV": 2.26, "spin_orbit_coupling_included": true, "bare_ionisation_energy_eV": 5.6, "bare_electron_affinity_eV": 2.09}, "film": {"formula": "Fe2O3", "space_group": "R-3c", "lattice_lengths_A": [4.993, 4.993, 13.698], "face": "(01-12)", "cells_in_the_ending": 1, "outer_planes_before_relaxing": "O₂, Fe₂ at 0.4 Å, O₂ at 1.1 Å, Fe₂ at 1.9 Å", "on_the_relaxed_bare_face": "each element's outermost atom lies at a depth of 0.0 Å for O and 0.4 Å for Fe", "space_group_note": "The group is that without the spins. The cell was relaxed in a magnetic order of lower symmetry.", "note": "The lattice lengths are the unstrained crystal's, and the bare levels the strained film's.", "hse06_gap_eV": 3.44, "r2scan_rvv10_gap_without_spin_orbit_coupling_eV": 1.54, "spin_orbit_coupling_included": false, "bare_ionisation_energy_eV": 6.96, "bare_electron_affinity_eV": 3.52}, "fit": "2 cells of Fe₂O₃(01-12) on 1 of CuAlO₂(11-20), with [2-1-10] along [1-100], in 55.4 Å² and 224 atoms; the film is strained by +4.6% and −1.7% in the plane and −0.9% along its normal", "values": {"valence_offset_eV": -1.01, "conduction_offset_eV": -1.07, "work_of_separation_J_per_m2": 1.75, "shortest_distance_across_A": 1.78, "interface_dipole_eV": 0.35, "alignment": "staggered (type II), with the lower conduction edge in Fe₂O₃ and the higher valence edge in CuAlO₂"}, "standard_errors": {}, "definitions": {"valence_offset_eV": "The film's valence edge less the substrate's.", "conduction_offset_eV": "The film's conduction edge less the substrate's.", "work_of_separation_J_per_m2": "The energy to part the interface into two relaxed slabs, with the film still strained.", "shortest_distance_across_A": "The shortest distance between an atom of the substrate and one of the film.", "interface_dipole_eV": "How far joining raises the film's levels against the substrate's, from where a common vacuum level puts them."}, "search": ["the learned potential PET-MAD, with D3's dispersion, relaxed 32 placings, and has a work of separation of 1.97 J/m² for this one", "CuAlO₂ ends, before relaxing and in one cell of its face, in Cu₂Al₂O₄, Cu₂Al₂O₄ at 1.4 Å, Cu₂Al₂O₄ at 2.8 Å", "Fe₂O₃ ends, before relaxing and in one cell of its face, in O₂, Fe₂ at 0.4 Å, O₂ at 1.1 Å, Fe₂ at 1.9 Å", "the potential has no spin, and was given Ga in place of Fe"], "other_endings": [], "bonding": "shortest distance across 1.78 Å (O–Al, the film's atom first); contacts within 1.17 times their covalent radii and 0.7 Å of both atoms' shortest: O–Al 3.6 per nm² at 1.78–1.79 Å, O–Cu 1.8 per nm² at 2.04 Å, Fe–O 3.6 per nm² at 2.06–2.15 Å, Fe–Cu 1.8 per nm² at 2.59 Å", "magnetism": ["bulk Fe₂O₃ is antiferromagnetic, with 3.9 µB on Fe, which came lowest from 10 collinear starts in VASP's r²SCAN before it was relaxed, by 102 meV for each magnetic atom; longer and non-collinear orders weren't tried, and the real crystal's may differ", "in our DFT code's spheres, which differ from VASP's, its magnetic atoms nearest the interface have 3.5 to 3.8 µB on Fe, against 3.5 µB on Fe at the bare face; inside the slab they have 3.7 µB on Fe", "Fe₂O₃'s cells are counted as magnetic ones, and its slab's moments needn't cancel", "with spins started as in the bulk, the joined cell has 0.0 µB, and its parts 0.0"], "moments_of_the_structures_atoms_bohr_magnetons": [0.0, 0.0, 0.0, 0.0, 0.0, 0.0, 0.0, 0.0, 0.0, 0.0, -0.0, -0.0, -0.0, 0.0, 0.0, -0.0, 0.0, 0.0, 0.0, 0.0, 0.0, 0.0, 0.0, 0.0, 0.0, 0.0, -0.0, -0.0, 0.0, 0.0, 0.0, 0.0, 0.0, 0.0, -0.0, -0.0, 0.0, 0.0, 0.0, 0.0, 0.0, 0.0, 0.0, 0.0, 0.0, 0.0, 0.0, 0.0, 0.0, 0.0, 0.0, 0.0, 0.0, 0.0, 0.0, 0.0, 0.0, 0.0, 0.0, 0.0, 0.0, 0.0, 0.0, 0.0, 0.0, 0.0, 0.0, -0.0, 0.0, 0.0, 0.0, 0.0, 0.0, 0.0, -0.0, -0.0, 0.0, 0.0, 0.0, -0.0, 0.01, 0.02, -0.0, 0.0, 0.0, -0.0, -0.0, 0.0, 0.01, 0.02, -0.0, -0.0, -0.0, 0.0, -0.0, 0.0, 0.11, 0.17, -0.0, -0.0, 0.03, -0.07, -0.02, -0.06, 0.16, -0.16, 3.56, -3.56, 0.07, -0.07, 3.68, -3.68, 0.09, -0.09, 0.03, -0.03, 3.63, -3.63, -0.01, 0.01, 3.69, -3.69, 0.0, -0.0, 0.01, -0.01, 3.7, -3.7, 0.0, -0.0, 3.7, -3.7, 0.0, -0.0, 0.0, -0.0, 3.7, -3.7, 0.0, 0.0, 3.7, -3.7, 0.0, -0.0, -0.0, -0.01, 3.69, -3.7, -0.0, -0.02, 3.66, -3.67, 0.03, -0.03, 0.04, -0.02, 3.7, -3.67, -0.03, 0.03, 3.59, -3.8, 0.18, -0.12, 0.16, -0.16, 3.56, -3.56, 0.07, -0.07, 3.68, -3.68, 0.09, -0.09, 0.03, -0.03, 3.63, -3.63, -0.01, 0.01, 3.69, -3.69, 0.0, -0.0, 0.01, -0.01, 3.7, -3.7, 0.0, -0.0, 3.7, -3.7, 0.0, -0.0, 0.0, -0.0, 3.7, -3.7, 0.0, -0.0, 3.7, -3.7, 0.0, -0.0, -0.0, -0.01, 3.69, -3.69, 0.01, -0.01, 3.65, -3.65, 0.0, -0.03, 0.09, -0.04, 3.66, -3.68, -0.03, -0.01, 3.46, -3.77, 0.23, -0.09], "structure": {"cell_A": [[4.908, 0.0, 0.0], [0.0, 11.297, 0.0], [0.0, 0.0, 51.84]], "symbols": "Cu Cu Al Al O O O O Cu Cu Al Al O O O O Cu Cu Al Al O O O O Cu Cu Al Al O O O O Cu Cu Al Al O O O O Cu Cu Al Al O O O O Cu Cu Al Al O O O O Cu Cu Al Al O O O O Cu Cu Al Al O O O O Cu Cu Al Al O O O O Cu Cu Al Al O O O O Cu Cu Al Al O O O O Cu Cu Al Al O O O O O O Fe Fe O O Fe Fe O O O O Fe Fe O O Fe Fe O O O O Fe Fe O O Fe Fe O O O O Fe Fe O O Fe Fe O O O O Fe Fe O O Fe Fe O O O O Fe Fe O O Fe Fe O O O O Fe Fe O O Fe Fe O O O O Fe Fe O O Fe Fe O O O O Fe Fe O O Fe Fe O O O O Fe Fe O O Fe Fe O O O O Fe Fe O O Fe Fe O O O O Fe Fe O O Fe Fe O O", "substrate_atoms": 104, "positions_from_the_learned_potential_A": [[3.48, 2.82, 6.58], [1.43, 8.47, 6.59], [0.0, 11.29, 6.77], [0.0, 5.64, 6.77], [3.46, 0.96, 6.51], [1.45, 10.33, 6.52], [1.45, 6.6, 6.52], [3.46, 4.68, 6.52], [0.85, 2.82, 8.06], [4.05, 8.47, 8.06], [2.45, 11.3, 7.85], [2.45, 5.65, 7.85], [0.88, 0.99, 8.0], [4.03, 10.31, 8.01], [4.03, 6.63, 8.0], [0.87, 4.66, 8.01], [3.29, 2.82, 9.39], [1.62, 8.47, 9.39], [4.91, 11.3, 9.45], [4.91, 5.65, 9.45], [3.29, 0.96, 9.38], [1.62, 10.34, 9.38], [1.62, 6.61, 9.38], [3.28, 4.69, 9.38], [0.82, 2.82, 10.83], [4.09, 8.47, 10.83], [2.45, 0.0, 10.8], [2.45, 5.65, 10.8], [0.82, 0.97, 10.83], [4.09, 10.33, 10.83], [4.09, 6.62, 10.83], [0.82, 4.68, 10.83], [3.27, 2.82, 12.24], [1.64, 8.47, 12.24], [4.91, 0.0, 12.24], [4.91, 5.65, 12.24], [3.27, 0.96, 12.24], [1.64, 10.33, 12.24], [1.64, 6.61, 12.24], [3.27, 4.69, 12.24], [0.82, 2.82, 13.66], [4.09, 8.47, 13.66], [2.45, 0.0, 13.66], [2.45, 5.65, 13.66], [0.82, 0.96, 13.66], [4.09, 10.33, 13.66], [4.09, 6.61, 13.66], [0.82, 4.69, 13.66], [3.27, 2.82, 15.08], [1.64, 8.47, 15.08], [4.91, 0.0, 15.08], [4.91, 5.65, 15.08], [3.27, 0.96, 15.08], [1.64, 10.33, 15.08], [1.64, 6.61, 15.08], [3.27, 4.69, 15.08], [0.82, 2.82, 16.49], [4.09, 8.47, 16.49], [2.45, 0.0, 16.49], [2.45, 5.65, 16.49], [0.82, 0.96, 16.49], [4.09, 10.33, 16.49], [4.09, 6.61, 16.49], [0.82, 4.69, 16.49], [3.27, 2.82, 17.91], [1.64, 8.47, 17.91], [4.91, 0.0, 17.91], [4.91, 5.65, 17.91], [3.27, 0.96, 17.91], [1.64, 10.33, 17.91], [1.64, 6.61, 17.91], [3.27, 4.69, 17.91], [0.82, 2.83, 19.33], [4.09, 8.48, 19.33], [2.48, 0.01, 19.34], [2.43, 5.65, 19.33], [0.85, 0.97, 19.31], [4.12, 10.33, 19.34], [4.06, 6.62, 19.32], [0.78, 4.68, 19.33], [3.28, 2.86, 20.75], [1.63, 8.51, 20.78], [0.06, 0.03, 20.74], [4.85, 5.68, 20.74], [3.34, 0.99, 20.72], [1.69, 10.37, 20.78], [1.57, 6.63, 20.68], [3.22, 4.72, 20.78], [0.81, 2.89, 22.13], [4.07, 8.54, 22.17], [2.57, 0.14, 22.24], [2.34, 5.76, 22.21], [0.94, 1.05, 22.13], [4.17, 10.4, 22.23], [3.97, 6.68, 22.15], [0.72, 4.73, 22.2], [3.29, 3.0, 23.44], [1.6, 8.6, 23.39], [0.1, 0.16, 23.5], [4.83, 5.77, 23.53], [3.51, 1.2, 23.44], [1.74, 10.48, 23.61], [1.42, 6.8, 23.31], [3.12, 4.85, 23.7], [2.68, 2.58, 45.33], [3.54, 5.4, 45.33], [4.19, 3.58, 44.93], [2.03, 6.4, 44.93], [0.87, 4.65, 44.41], [0.44, 1.83, 44.41], [1.83, 3.15, 43.59], [4.38, 5.98, 43.59], [3.55, 3.91, 43.14], [2.67, 6.73, 43.14], [0.2, 5.79, 41.82], [1.11, 2.97, 41.82], [1.9, 6.59, 41.43], [4.32, 3.77, 41.43], [3.4, 2.19, 40.74], [2.81, 5.01, 40.73], [4.33, 6.26, 39.98], [1.89, 3.43, 39.98], [1.11, 1.48, 39.62], [0.2, 4.3, 39.62], [2.65, 3.3, 38.23], [3.56, 6.13, 38.23], [4.34, 4.18, 37.86], [1.87, 1.35, 37.86], [0.95, 5.42, 37.11], [0.36, 2.6, 37.11], [1.87, 3.84, 36.36], [4.34, 6.66, 36.36], [3.56, 4.71, 36.0], [2.65, 1.89, 36.0], [0.2, 6.54, 34.6], [1.11, 3.71, 34.6], [1.89, 1.76, 34.24], [4.33, 4.59, 34.24], [3.4, 3.01, 33.49], [2.81, 5.83, 33.49], [4.33, 1.43, 32.74], [1.89, 4.25, 32.74], [1.11, 2.3, 32.38], [0.2, 5.12, 32.38], [2.65, 4.12, 30.98], [3.56, 1.3, 30.98], [4.34, 5.0, 30.62], [1.87, 2.17, 30.62], [0.93, 6.23, 29.9], [0.39, 3.42, 29.89], [1.89, 4.67, 29.18], [4.35, 1.86, 29.21], [3.59, 5.46, 28.78], [2.65, 2.63, 28.8], [0.18, 1.69, 27.45], [1.21, 4.51, 27.42], [1.89, 2.5, 27.05], [4.42, 5.26, 27.07], [3.41, 3.75, 26.3], [2.92, 6.65, 26.18], [4.4, 2.17, 25.67], [2.0, 4.85, 25.46], [1.15, 3.0, 25.25], [0.28, 5.71, 25.27], [2.68, 8.23, 45.33], [3.54, 11.05, 45.33], [4.19, 9.22, 44.93], [2.03, 0.75, 44.93], [0.87, 10.3, 44.41], [0.44, 7.47, 44.41], [1.83, 8.8, 43.59], [4.38, 0.33, 43.59], [3.55, 9.56, 43.14], [2.67, 1.09, 43.14], [0.2, 0.14, 41.82], [1.11, 8.61, 41.82], [1.9, 0.94, 41.43], [4.32, 9.42, 41.43], [3.4, 7.83, 40.74], [2.81, 10.66, 40.73], [4.33, 0.61, 39.98], [1.89, 9.08, 39.98], [1.11, 7.13, 39.62], [0.2, 9.95, 39.62], [2.65, 8.95, 38.23], [3.56, 0.48, 38.23], [4.34, 9.83, 37.86], [1.87, 7.0, 37.86], [0.95, 11.07, 37.11], [0.36, 8.25, 37.11], [1.87, 9.49, 36.36], [4.34, 1.02, 36.36], [3.56, 10.36, 36.0], [2.65, 7.54, 36.0], [0.2, 0.89, 34.6], [1.11, 9.36, 34.6], [1.89, 7.41, 34.24], [4.33, 10.24, 34.24], [3.4, 8.65, 33.49], [2.81, 0.18, 33.49], [4.33, 7.08, 32.74], [1.89, 9.9, 32.74], [1.11, 7.95, 32.38], [0.2, 10.77, 32.38], [2.65, 9.77, 30.98], [3.56, 6.95, 30.98], [4.34, 10.65, 30.62], [1.87, 7.82, 30.62], [0.91, 0.6, 29.9], [0.39, 9.06, 29.88], [1.85, 10.33, 29.19], [4.35, 7.47, 29.22], [3.56, 11.1, 28.82], [2.66, 8.28, 28.77], [0.21, 7.28, 27.49], [1.11, 10.22, 27.43], [1.88, 8.11, 27.07], [4.32, 11.03, 27.1], [3.35, 9.49, 26.24], [2.87, 0.94, 26.28], [4.34, 7.89, 25.85], [1.86, 10.63, 25.62], [1.02, 8.67, 25.4], [0.22, 0.28, 25.27]], "relaxed_positions_A": [[3.48, 2.82, 6.58], [1.43, 8.47, 6.59], [0.0, 11.29, 6.77], [0.0, 5.64, 6.77], [3.46, 0.96, 6.51], [1.45, 10.33, 6.52], [1.45, 6.6, 6.52], [3.46, 4.68, 6.52], [0.85, 2.82, 8.06], [4.05, 8.47, 8.06], [2.45, 11.3, 7.85], [2.45, 5.65, 7.85], [0.88, 0.99, 8.0], [4.03, 10.31, 8.01], [4.03, 6.63, 8.0], [0.87, 4.66, 8.01], [3.29, 2.82, 9.39], [1.62, 8.47, 9.39], [4.91, 11.3, 9.45], [4.91, 5.65, 9.45], [3.29, 0.96, 9.38], [1.62, 10.34, 9.38], [1.62, 6.61, 9.38], [3.28, 4.69, 9.38], [0.82, 2.82, 10.83], [4.09, 8.47, 10.83], [2.45, 0.0, 10.8], [2.45, 5.65, 10.8], [0.82, 0.97, 10.83], [4.09, 10.33, 10.83], [4.09, 6.62, 10.83], [0.82, 4.68, 10.83], [3.27, 2.82, 12.24], [1.64, 8.47, 12.24], [4.91, 0.0, 12.24], [4.91, 5.65, 12.24], [3.27, 0.96, 12.24], [1.64, 10.33, 12.24], [1.64, 6.61, 12.24], [3.27, 4.69, 12.24], [0.82, 2.82, 13.66], [4.09, 8.47, 13.66], [2.45, 0.0, 13.66], [2.45, 5.65, 13.66], [0.82, 0.96, 13.66], [4.09, 10.33, 13.66], [4.09, 6.61, 13.66], [0.82, 4.69, 13.66], [3.27, 2.82, 15.08], [1.64, 8.47, 15.08], [4.91, 0.0, 15.08], [4.91, 5.65, 15.08], [3.27, 0.96, 15.08], [1.64, 10.33, 15.08], [1.64, 6.61, 15.08], [3.27, 4.69, 15.08], [0.82, 2.82, 16.49], [4.09, 8.47, 16.49], [2.45, 0.0, 16.49], [2.45, 5.65, 16.49], [0.82, 0.96, 16.49], [4.09, 10.33, 16.49], [4.09, 6.61, 16.49], [0.82, 4.69, 16.49], [3.27, 2.82, 17.91], [1.64, 8.47, 17.91], [4.91, 0.0, 17.91], [4.91, 5.65, 17.91], [3.27, 0.96, 17.91], [1.64, 10.33, 17.91], [1.64, 6.61, 17.91], [3.27, 4.69, 17.91], [0.82, 2.83, 19.32], [4.09, 8.48, 19.32], [2.48, 0.01, 19.33], [2.43, 5.66, 19.33], [0.84, 0.98, 19.31], [4.11, 10.34, 19.34], [4.07, 6.63, 19.31], [0.79, 4.69, 19.33], [3.28, 2.86, 20.72], [1.63, 8.51, 20.76], [0.05, 0.03, 20.73], [4.87, 5.69, 20.73], [3.33, 1.0, 20.71], [1.68, 10.38, 20.77], [1.59, 6.64, 20.69], [3.23, 4.73, 20.77], [0.81, 2.89, 22.1], [4.06, 8.54, 22.14], [2.54, 0.12, 22.22], [2.38, 5.74, 22.19], [0.92, 1.06, 22.12], [4.15, 10.4, 22.21], [4.0, 6.69, 22.14], [0.75, 4.73, 22.19], [3.29, 2.97, 23.42], [1.6, 8.57, 23.42], [0.08, 0.15, 23.49], [4.84, 5.76, 23.51], [3.47, 1.17, 23.45], [1.7, 10.46, 23.56], [1.48, 6.75, 23.36], [3.19, 4.81, 23.65], [2.68, 2.52, 45.42], [3.54, 5.34, 45.42], [4.19, 3.51, 45.02], [2.04, 6.34, 45.02], [0.88, 4.58, 44.5], [0.44, 1.76, 44.5], [1.83, 3.09, 43.68], [4.39, 5.91, 43.68], [3.55, 3.85, 43.23], [2.68, 6.67, 43.23], [0.2, 5.73, 41.91], [1.12, 2.9, 41.91], [1.9, 6.53, 41.53], [4.32, 3.7, 41.52], [3.41, 2.12, 40.83], [2.82, 4.95, 40.82], [4.33, 6.19, 40.08], [1.89, 3.37, 40.08], [1.11, 1.42, 39.71], [0.2, 4.24, 39.71], [2.66, 3.24, 38.32], [3.57, 6.07, 38.32], [4.35, 4.12, 37.95], [1.88, 1.29, 37.95], [0.95, 5.36, 37.2], [0.36, 2.53, 37.2], [1.88, 3.78, 36.45], [4.35, 6.6, 36.45], [3.57, 4.65, 36.09], [2.66, 1.83, 36.09], [0.2, 6.48, 34.7], [1.11, 3.65, 34.69], [1.89, 1.7, 34.33], [4.33, 4.53, 34.33], [3.41, 2.94, 33.58], [2.82, 5.77, 33.58], [4.33, 1.36, 32.83], [1.89, 4.19, 32.83], [1.11, 2.24, 32.47], [0.2, 5.06, 32.47], [2.66, 4.06, 31.07], [3.57, 1.24, 31.07], [4.35, 4.94, 30.71], [1.88, 2.11, 30.71], [0.96, 6.19, 29.97], [0.36, 3.38, 29.96], [1.88, 4.64, 29.2], [4.35, 1.84, 29.22], [3.58, 5.44, 28.84], [2.65, 2.62, 28.83], [0.2, 1.73, 27.46], [1.16, 4.52, 27.45], [1.93, 2.5, 27.05], [4.37, 5.25, 27.09], [3.42, 3.74, 26.31], [2.84, 6.59, 26.25], [4.43, 2.22, 25.61], [1.99, 4.97, 25.43], [1.11, 3.15, 25.2], [0.19, 5.84, 25.28], [2.68, 8.16, 45.42], [3.54, 10.99, 45.42], [4.19, 9.16, 45.02], [2.04, 0.69, 45.02], [0.88, 10.23, 44.5], [0.44, 7.41, 44.5], [1.83, 8.74, 43.68], [4.39, 0.27, 43.68], [3.55, 9.49, 43.23], [2.68, 1.02, 43.23], [0.2, 0.08, 41.91], [1.12, 8.55, 41.91], [1.9, 0.88, 41.53], [4.32, 9.35, 41.52], [3.41, 7.77, 40.83], [2.82, 10.6, 40.82], [4.33, 0.54, 40.08], [1.89, 9.02, 40.08], [1.11, 7.07, 39.71], [0.2, 9.89, 39.71], [2.66, 8.89, 38.32], [3.57, 0.42, 38.32], [4.35, 9.76, 37.95], [1.88, 6.94, 37.95], [0.95, 11.01, 37.2], [0.36, 8.18, 37.2], [1.88, 9.43, 36.45], [4.35, 0.95, 36.45], [3.57, 10.3, 36.09], [2.66, 7.48, 36.09], [0.2, 0.83, 34.7], [1.11, 9.3, 34.69], [1.89, 7.35, 34.33], [4.33, 10.17, 34.33], [3.41, 8.59, 33.58], [2.82, 0.12, 33.58], [4.33, 7.01, 32.83], [1.89, 9.84, 32.83], [1.11, 7.89, 32.47], [0.2, 10.71, 32.47], [2.66, 9.71, 31.07], [3.57, 6.88, 31.07], [4.35, 10.58, 30.71], [1.88, 7.76, 30.71], [0.95, 0.56, 29.96], [0.36, 9.02, 29.96], [1.86, 10.3, 29.21], [4.34, 7.46, 29.25], [3.57, 11.09, 28.84], [2.66, 8.27, 28.83], [0.21, 7.3, 27.53], [1.11, 10.22, 27.47], [1.92, 8.11, 27.08], [4.3, 11.02, 27.09], [3.39, 9.44, 26.26], [2.81, 0.94, 26.31], [4.39, 7.82, 25.81], [1.88, 10.62, 25.6], [1.03, 8.72, 25.37], [0.22, 0.32, 25.26]], "largest_force_eV_per_A": 0.06}, "run_times": ["structure search with the learned potential PET-MAD and D3 (224 atoms): 689 s on 16 vCPUs (AMD EPYC).", "r²SCAN+rVV10 potentials and edges of a bulk crystal in our DFT code, 2 runs (8 to 10 atoms): 6 to 8 s each on 16 vCPUs (AMD EPYC, Intel Xeon).", "HSE06 band edges of a bulk crystal in our DFT code, 2 runs (8 to 10 atoms): 10 to 16 s each on 16 vCPUs (AMD EPYC, Intel Xeon).", "r²SCAN+rVV10 relaxation of a slab in our DFT code, 3 runs (104 to 224 atoms): 94 to 2,391 s each on 16 vCPUs (AMD EPYC, Intel Xeon).", "r²SCAN+rVV10 single point of a slab in our DFT code, 3 runs (104 to 224 atoms): 51 to 569 s each on 16 vCPUs (AMD EPYC, Intel Xeon)."]}